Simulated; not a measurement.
{"material": "Cmcm TlI(010) on P-3m1 CaZn₂As₂(0001)", "family": "junctions of semiconductors and insulators", "design": {"substrate": "CaZn2As2", "film": "TlI", "fit": 1}, "method": "One abrupt interface between two stoichiometric slabs in vacuum, at 0 K, with the film strained to the substrate. Indices are on the axes of each space group's standard setting. Each crystal was relaxed beforehand in r²SCAN+rVV10 in VASP. The learned potential PET-MAD ranked its faces and endings, and with D3 chose the arrangement, and but for magnetic metals and some other magnets set the film's thinning and inner displacements and each slab's far face, which DFT holds as they are. r²SCAN+rVV10 in our DFT code (PAW, 480 eV, dipole correction) relaxed up to 6 Å on each side of the interface, and the same atoms of each slab alone, for up to three pairs of endings. The values are those of the pair with the highest work of separation less the cost of its two cuts, which is the potential's less what the bare slabs gain in DFT. Band edges are those of the unstrained bulk crystals in HSE06, plus any spin–orbit shift, lined up by the atoms' potentials in each slab's middle, and followed to the interface along any field there. The spin–orbit shifts of TlI are HSE06's own, on that build. They're how far the whole zone's edges move, against the mean potential, when the coupling is turned on. The spin–orbit shifts of CaZn₂As₂ are from r²SCAN in VASP.", "check_against_measurements": {"summary": "The valence offsets were compared with published measurements on 103 pairs, whatever face was measured, and the conduction offsets on 40, many of them derived from measured gaps. They were 0.91 and 0.93 eV off (root mean square). Half of the valence offsets were within 0.38 eV, but 19 missed by over 1 eV, and the worst by 3.9 eV. Sorted afterwards, those with a face that is said to be made neutral by a partly filled plane, or with a warning of a field, did no better than predicting no change, and those with a gap of over 6 eV were about 1.2 eV off. The work and the dipole are unchecked. About a fifth of the library was added after this comparison: most of its magnets, ordered alloys and semimetals, every crystal of over 24 atoms, and those with Pr, Nd or a noble gas.", "properties": {"valence offset": {"bar": "missed, with a mean error in a change of 0.92 eV, against a bar of 0.35 and 1.76 for predicting no change", "least_change_taken_as_resolved": "0.95 eV"}, "conduction offset": {"bar": "missed, with a mean error in a change of 0.70 eV, against a bar of 0.35 and 1.42 for predicting no change", "least_change_taken_as_resolved": "0.95 eV"}}}, "known_limit": "Our DFT code often warns that a k-mesh, which is shifted off Γ, lacks the crystal's symmetry. For 107 bulk crystals with that warning, the HSE06 gaps were within 0.1 eV of VASP's. Its effect on the slabs is untested.", "warnings": ["Nothing tests how far the two crystals would react in time, or whether this interface could be grown. Other faces, endings or oxygen contents can give very different values."], "caution": "Some of these results are doubtful; see the notes after them.", "substrate": {"formula": "CaZn2As2", "space_group": "P-3m1", "lattice_lengths_A": [4.134, 4.134, 6.963], "face": "(0001)", "cells_in_the_ending": 1, "outer_planes_before_relaxing": "Zn, As at 0.8 Å, Ca at 2.6 Å", "on_the_relaxed_bare_face": "each element's outermost atom lies at a depth of 0.0 Å for Zn, 0.4 Å for As and 2.3 Å for Ca", "hse06_gap_eV": 1.21, "r2scan_rvv10_gap_without_spin_orbit_coupling_eV": 0.89, "spin_orbit_coupling_included": true, "bare_ionisation_energy_eV": 4.57, "bare_electron_affinity_eV": 3.36}, "film": {"formula": "TlI", "space_group": "Cmcm", "lattice_lengths_A": [4.593, 12.852, 5.215], "face": "(010)", "cells_in_the_ending": 1, "outer_planes_before_relaxing": "Tl, I at 0.4 Å", "on_the_relaxed_bare_face": "each element's outermost atom lies at a depth of 0.0 Å for Tl and 0.2 Å for I", "note": "The lattice lengths are the unstrained crystal's, and the bare levels the strained film's.", "hse06_gap_eV": 2.14, "r2scan_rvv10_gap_without_spin_orbit_coupling_eV": 2.4, "spin_orbit_coupling_included": true, "bare_ionisation_energy_eV": 5.42, "bare_electron_affinity_eV": 3.28}, "fit": "4 cells of TlI(010) on 7 of CaZn₂As₂(0001), with [20-1] along [5-4-10], in 103.6 Å² and 188 atoms; the film is strained by +4.9% and +3.1% in the plane and −1.9% along its normal", "values": {"valence_offset_eV": -1.38, "conduction_offset_eV": -0.45, "work_of_separation_J_per_m2": 0.44, "shortest_distance_across_A": 2.85, "interface_dipole_eV": -0.53, "alignment": "staggered (type II), with the lower conduction edge in TlI and the higher valence edge in CaZn₂As₂"}, "standard_errors": {}, "definitions": {"valence_offset_eV": "The film's valence edge less the substrate's.", "conduction_offset_eV": "The film's conduction edge less the substrate's.", "work_of_separation_J_per_m2": "The energy to part the interface into two relaxed slabs, with the film still strained.", "shortest_distance_across_A": "The shortest distance between an atom of the substrate and one of the film.", "interface_dipole_eV": "How far joining raises the film's levels against the substrate's, from where a common vacuum level puts them."}, "search": ["the learned potential PET-MAD, with D3's dispersion, relaxed 32 placings, and has a work of separation of 0.48 J/m² for this one", "CaZn₂As₂ ends, before relaxing and in one cell of its face, in Zn, As at 0.8 Å, Ca at 2.6 Å", "TlI ends, before relaxing and in one cell of its face, in Tl, I at 0.4 Å"], "other_endings": [], "bonding": "shortest distance across 2.85 Å (I–Zn, the film's atom first); contacts within 1.17 times their covalent radii and 0.7 Å of both atoms' shortest: I–Zn 2.9 per nm² at 2.85–2.97 Å, Tl–Zn 1.9 per nm² at 2.96 Å", "structure": {"cell_A": [[-2.067, 10.739, 0.0], [-8.267, -7.16, 0.0], [0.0, 0.0, 57.6]], "symbols": "Zn As Ca As Zn Zn As Ca As Zn Zn As Ca As Zn Zn As Ca As Zn Zn As Ca As Zn Zn As Ca As Zn Zn As Ca As Zn Zn As Ca As Zn Zn As Ca As Zn Zn As Ca As Zn Zn As Ca As Zn Zn As Ca As Zn Zn As Ca As Zn Zn As Ca As Zn Zn As Ca As Zn Zn As Ca As Zn Zn As Ca As Zn Zn As Ca As Zn Zn As Ca As Zn Zn As Ca As Zn Zn As Ca As Zn Zn As Ca As Zn Zn As Ca As Zn Zn As Ca As Zn Zn As Ca As Zn Zn As Ca As Zn Zn As Ca As Zn Zn As Ca As Zn Tl I I Tl Tl I I Tl Tl I I Tl Tl I I Tl Tl I I Tl Tl I I Tl Tl I I Tl Tl I I Tl Tl I I Tl Tl I I Tl Tl I I Tl Tl I I Tl", "substrate_atoms": 140, "positions_from_the_learned_potential_A": [[-4.13, -2.39, 6.53], [-6.2, -1.19, 6.91], [-6.2, -3.57, 8.85], [-4.13, -2.39, 10.65], [-6.2, -1.19, 11.41], [-4.13, -2.39, 13.23], [-6.2, -1.19, 14.0], [-6.2, -3.58, 15.8], [-4.13, -2.39, 17.6], [-6.2, -1.19, 18.38], [-4.13, -2.39, 20.19], [-6.2, -1.19, 20.96], [-6.2, -3.58, 22.76], [-4.13, -2.39, 24.57], [-6.2, -1.19, 25.34], [-4.13, -2.39, 27.15], [-6.2, -1.2, 27.91], [-6.18, -3.61, 29.71], [-4.14, -2.41, 31.57], [-6.17, -1.19, 31.95], [-6.2, 1.19, 6.53], [-8.27, 2.39, 6.91], [-8.26, 0.0, 8.85], [-6.2, 1.19, 10.65], [-8.27, 2.39, 11.41], [-6.2, 1.19, 13.23], [-8.27, 2.39, 14.0], [-8.27, 0.0, 15.8], [-6.2, 1.19, 17.6], [-8.27, 2.39, 18.38], [-6.2, 1.19, 20.19], [-8.27, 2.39, 20.96], [-8.27, 0.0, 22.76], [-6.2, 1.19, 24.57], [-8.27, 2.39, 25.34], [-6.2, 1.19, 27.15], [-8.27, 2.39, 27.92], [-8.28, 0.04, 29.71], [-6.19, 1.19, 31.56], [-8.27, 2.31, 32.28], [-2.07, 1.19, 6.53], [-4.14, 2.39, 6.91], [-4.13, 0.0, 8.85], [-2.07, 1.19, 10.65], [-4.13, 2.39, 11.41], [-2.07, 1.19, 13.23], [-4.13, 2.39, 14.0], [-4.13, 0.0, 15.8], [-2.07, 1.19, 17.6], [-4.13, 2.39, 18.38], [-2.07, 1.19, 20.19], [-4.13, 2.39, 20.96], [-4.13, 0.0, 22.76], [-2.07, 1.19, 24.57], [-4.13, 2.39, 25.34], [-2.07, 1.19, 27.15], [-4.14, 2.39, 27.91], [-4.11, -0.02, 29.7], [-2.06, 1.21, 31.57], [-4.12, 2.39, 31.97], [-4.13, 4.77, 6.53], [-6.2, 5.97, 6.91], [-6.2, 3.58, 8.85], [-4.13, 4.77, 10.65], [-6.2, 5.97, 11.41], [-4.13, 4.77, 13.23], [-6.2, 5.97, 14.0], [-6.2, 3.58, 15.8], [-4.13, 4.77, 17.6], [-6.2, 5.97, 18.38], [-4.13, 4.77, 20.19], [-6.2, 5.97, 20.96], [-6.2, 3.58, 22.76], [-4.13, 4.77, 24.57], [-6.2, 5.97, 25.34], [-4.13, 4.77, 27.15], [-6.2, 5.96, 27.91], [-6.23, 3.6, 29.74], [-4.15, 4.78, 31.64], [-6.26, 5.96, 32.28], [-8.27, 4.77, 6.53], [-8.27, -4.77, 6.91], [-8.26, -7.15, 8.85], [-8.27, 4.77, 10.65], [-8.27, -4.77, 11.41], [-8.27, 4.77, 13.23], [-8.27, -4.77, 14.0], [0.0, 0.0, 15.8], [-8.27, 4.77, 17.6], [-8.27, -4.77, 18.38], [-8.27, 4.77, 20.19], [-8.27, -4.77, 20.96], [0.0, 0.0, 22.76], [-8.27, 4.77, 24.57], [-8.27, -4.77, 25.34], [-8.27, 4.77, 27.15], [-8.27, -4.78, 27.92], [-2.07, 10.71, 29.75], [-8.29, 4.72, 31.63], [-8.28, -4.74, 31.99], [-8.27, -2.39, 6.53], [-2.07, 5.97, 6.91], [-2.06, 3.58, 8.85], [-8.27, -2.39, 10.65], [-2.07, 5.97, 11.41], [-8.27, -2.39, 13.23], [-2.07, 5.97, 14.0], [-2.07, 3.58, 15.8], [-8.27, -2.39, 17.6], [-2.07, 5.97, 18.38], [-8.27, -2.39, 20.19], [-2.07, 5.97, 20.96], [-2.07, 3.58, 22.76], [-8.27, -2.39, 24.57], [-2.07, 5.97, 25.34], [-8.27, -2.39, 27.15], [-2.07, 5.97, 27.92], [-2.08, 3.59, 29.69], [-8.24, -2.37, 31.52], [-2.06, 5.94, 32.0], [-2.07, 8.35, 6.53], [-2.07, -1.19, 6.91], [-4.13, 7.16, 8.85], [-2.07, 8.35, 10.65], [-2.07, -1.19, 11.41], [-2.07, 8.35, 13.23], [-2.07, -1.19, 14.0], [-4.13, 7.16, 15.8], [-2.07, 8.35, 17.6], [-2.07, -1.19, 18.38], [-2.07, 8.35, 20.19], [-2.07, -1.19, 20.96], [-4.13, 7.16, 22.76], [-2.07, 8.35, 24.57], [-2.07, -1.19, 25.34], [-2.07, 8.35, 27.15], [-2.06, -1.2, 27.91], [-4.16, 7.17, 29.75], [-2.12, 8.36, 31.66], [-2.14, -1.16, 32.27], [-6.44, 5.81, 51.07], [-7.74, -6.26, 50.85], [-6.44, 5.82, 47.8], [-7.74, -6.27, 47.55], [-7.21, 3.58, 44.77], [-6.95, -4.03, 44.45], [-3.59, -2.68, 41.48], [-6.95, -4.03, 41.16], [-6.44, 5.84, 38.51], [-7.72, -6.25, 38.15], [-6.45, 5.85, 35.09], [-7.85, -6.25, 34.8], [-7.99, 1.34, 51.07], [-3.09, 7.16, 50.85], [-7.99, 1.34, 47.8], [-3.09, 7.16, 47.55], [-8.76, -0.9, 44.77], [-2.3, 9.4, 44.45], [-7.21, 3.58, 41.48], [-2.3, 9.4, 41.16], [-8.04, 1.4, 38.48], [-3.07, 7.16, 38.15], [-8.04, 1.55, 35.06], [-3.09, 7.05, 34.81], [-2.83, -0.45, 51.07], [-6.19, -1.79, 50.85], [-2.82, -0.45, 47.8], [-6.19, -1.79, 47.55], [-3.6, -2.69, 44.77], [-5.4, 0.45, 44.45], [-2.04, 1.79, 41.48], [-5.4, 0.45, 41.16], [-2.77, -0.48, 38.47], [-6.18, -1.77, 38.06], [-2.72, -0.67, 35.05], [-6.32, -1.75, 34.82], [-1.28, 4.02, 51.07], [-4.64, 2.69, 50.85], [-1.27, 4.03, 47.8], [-4.64, 2.68, 47.55], [-2.05, 1.79, 44.77], [-3.85, 4.92, 44.45], [-8.76, -0.89, 41.48], [-3.85, 4.92, 41.16], [-1.28, 4.03, 38.52], [-4.64, 2.69, 38.08], [-1.27, 4.0, 35.22], [-4.56, 2.72, 34.84]], "relaxed_positions_A": [[-4.13, -2.39, 6.53], [-6.2, -1.19, 6.91], [-6.2, -3.57, 8.85], [-4.13, -2.39, 10.65], [-6.2, -1.19, 11.41], [-4.13, -2.39, 13.23], [-6.2, -1.19, 14.0], [-6.2, -3.58, 15.8], [-4.13, -2.39, 17.6], [-6.2, -1.19, 18.38], [-4.13, -2.39, 20.19], [-6.2, -1.19, 20.96], [-6.2, -3.58, 22.76], [-4.13, -2.39, 24.57], [-6.2, -1.19, 25.34], [-4.13, -2.39, 27.15], [-6.2, -1.19, 27.92], [-6.17, -3.6, 29.7], [-4.13, -2.42, 31.6], [-6.16, -1.18, 31.93], [-6.2, 1.19, 6.53], [-8.27, 2.39, 6.91], [-8.26, 0.0, 8.85], [-6.2, 1.19, 10.65], [-8.27, 2.39, 11.41], [-6.2, 1.19, 13.23], [-8.27, 2.39, 14.0], [-8.27, 0.0, 15.8], [-6.2, 1.19, 17.6], [-8.27, 2.39, 18.38], [-6.2, 1.19, 20.19], [-8.27, 2.39, 20.96], [-8.27, 0.0, 22.76], [-6.2, 1.19, 24.57], [-8.27, 2.39, 25.34], [-6.2, 1.19, 27.15], [-8.27, 2.39, 27.92], [-8.27, 0.03, 29.7], [-6.18, 1.2, 31.59], [-8.27, 2.32, 32.27], [-2.07, 1.19, 6.53], [-4.14, 2.39, 6.91], [-4.13, 0.0, 8.85], [-2.07, 1.19, 10.65], [-4.13, 2.39, 11.41], [-2.07, 1.19, 13.23], [-4.13, 2.39, 14.0], [-4.13, 0.0, 15.8], [-2.07, 1.19, 17.6], [-4.13, 2.39, 18.38], [-2.07, 1.19, 20.19], [-4.13, 2.39, 20.96], [-4.13, 0.0, 22.76], [-2.07, 1.19, 24.57], [-4.13, 2.39, 25.34], [-2.07, 1.19, 27.15], [-4.14, 2.39, 27.92], [-4.11, -0.02, 29.69], [-2.05, 1.2, 31.6], [-4.1, 2.39, 31.95], [-4.13, 4.77, 6.53], [-6.2, 5.97, 6.91], [-6.2, 3.58, 8.85], [-4.13, 4.77, 10.65], [-6.2, 5.97, 11.41], [-4.13, 4.77, 13.23], [-6.2, 5.97, 14.0], [-6.2, 3.58, 15.8], [-4.13, 4.77, 17.6], [-6.2, 5.97, 18.38], [-4.13, 4.77, 20.19], [-6.2, 5.97, 20.96], [-6.2, 3.58, 22.76], [-4.13, 4.77, 24.57], [-6.2, 5.97, 25.34], [-4.13, 4.77, 27.15], [-6.2, 5.96, 27.92], [-6.22, 3.6, 29.73], [-4.15, 4.79, 31.68], [-6.25, 5.96, 32.29], [-8.27, 4.77, 6.53], [-8.27, -4.77, 6.91], [-8.26, -7.15, 8.85], [-8.27, 4.77, 10.65], [-8.27, -4.77, 11.41], [-8.27, 4.77, 13.23], [-8.27, -4.77, 14.0], [0.0, 0.0, 15.8], [-8.27, 4.77, 17.6], [-8.27, -4.77, 18.38], [-8.27, 4.77, 20.19], [-8.27, -4.77, 20.96], [0.0, 0.0, 22.76], [-8.27, 4.77, 24.57], [-8.27, -4.77, 25.34], [-8.27, 4.77, 27.15], [-8.26, -4.78, 27.92], [-2.07, 10.71, 29.73], [-8.29, 4.72, 31.66], [-8.26, -4.74, 31.98], [-8.27, -2.39, 6.53], [-2.07, 5.97, 6.91], [-2.06, 3.58, 8.85], [-8.27, -2.39, 10.65], [-2.07, 5.97, 11.41], [-8.27, -2.39, 13.23], [-2.07, 5.97, 14.0], [-2.07, 3.58, 15.8], [-8.27, -2.39, 17.6], [-2.07, 5.97, 18.38], [-8.27, -2.39, 20.19], [-2.07, 5.97, 20.96], [-2.07, 3.58, 22.76], [-8.27, -2.39, 24.57], [-2.07, 5.97, 25.34], [-8.27, -2.39, 27.15], [-2.07, 5.97, 27.93], [-2.07, 3.59, 29.67], [-8.24, -2.36, 31.56], [-2.05, 5.94, 31.99], [-2.07, 8.35, 6.53], [-2.07, -1.19, 6.91], [-4.13, 7.16, 8.85], [-2.07, 8.35, 10.65], [-2.07, -1.19, 11.41], [-2.07, 8.35, 13.23], [-2.07, -1.19, 14.0], [-4.13, 7.16, 15.8], [-2.07, 8.35, 17.6], [-2.07, -1.19, 18.38], [-2.07, 8.35, 20.19], [-2.07, -1.19, 20.96], [-4.13, 7.16, 22.76], [-2.07, 8.35, 24.57], [-2.07, -1.19, 25.34], [-2.07, 8.35, 27.15], [-2.06, -1.2, 27.92], [-4.16, 7.17, 29.73], [-2.11, 8.36, 31.7], [-2.14, -1.16, 32.26], [-6.44, 5.82, 51.04], [-7.74, -6.25, 50.83], [-6.44, 5.83, 47.77], [-7.74, -6.26, 47.52], [-7.21, 3.59, 44.74], [-6.95, -4.02, 44.42], [-3.59, -2.67, 41.46], [-6.95, -4.02, 41.13], [-6.44, 5.84, 38.46], [-7.71, -6.25, 38.18], [-6.47, 5.84, 35.13], [-7.87, -6.27, 34.79], [-7.99, 1.35, 51.04], [-3.09, 7.17, 50.83], [-7.99, 1.35, 47.77], [-3.09, 7.17, 47.52], [-8.76, -0.89, 44.74], [-2.3, 9.4, 44.42], [-7.21, 3.59, 41.46], [-2.3, 9.41, 41.13], [-8.03, 1.4, 38.43], [-3.07, 7.17, 38.19], [-8.05, 1.52, 35.12], [-3.1, 7.06, 34.8], [-2.83, -0.44, 51.04], [-6.19, -1.78, 50.83], [-2.82, -0.44, 47.77], [-6.19, -1.78, 47.52], [-3.6, -2.68, 44.74], [-5.4, 0.46, 44.42], [-2.04, 1.8, 41.46], [-5.4, 0.46, 41.13], [-2.78, -0.48, 38.42], [-6.17, -1.77, 38.11], [-2.76, -0.65, 35.11], [-6.31, -1.78, 34.83], [-1.28, 4.03, 51.04], [-4.64, 2.7, 50.83], [-1.27, 4.04, 47.77], [-4.64, 2.69, 47.52], [-2.05, 1.8, 44.74], [-3.85, 4.93, 44.42], [-8.76, -0.88, 41.46], [-3.85, 4.93, 41.13], [-1.27, 4.03, 38.49], [-4.65, 2.69, 38.12], [-1.28, 3.99, 35.26], [-4.58, 2.71, 34.85]], "largest_force_eV_per_A": 0.077}, "notes_on_the_results": {"warnings": ["The comparison with measurements had no search of the whole zone, and took every spin–orbit shift from r²SCAN, so it doesn't test how the edges of TlI are found here."]}, "run_times": ["structure search with the learned potential PET-MAD and D3 (188 atoms): 193 s on 16 vCPUs (AMD EPYC).", "r²SCAN+rVV10 potentials and edges of a bulk crystal in our DFT code, 2 runs (4 to 5 atoms): 6 to 8 s each on 16 vCPUs (AMD EPYC, Intel Xeon).", "HSE06 band edges of a bulk crystal in our DFT code, 2 runs (4 to 5 atoms): 12 to 13 s each on 16 vCPUs (AMD EPYC, Intel Xeon).", "r²SCAN+rVV10 relaxation of a slab in our DFT code, 3 runs (48 to 188 atoms): 43 to 715 s each on 16 vCPUs (Intel Xeon).", "r²SCAN+rVV10 single point of a slab in our DFT code, 3 runs (48 to 188 atoms): 11 to 378 s each on 16 vCPUs (AMD EPYC, Intel Xeon).", "HSE06 band edges of CaZn₂As₂, at listed points and over the zone, in our DFT code (5 atoms): 13 s on 16 vCPUs (AMD EPYC).", "HSE06 band edges of TlI, at listed points and over the zone, in our DFT code (4 atoms): 14 s on 16 vCPUs (Intel Xeon).", "HSE06 band edges of TlI over the zone, without and with spin–orbit coupling, each started from r²SCAN, in our DFT code (4 atoms): 87 s on 16 vCPUs (Intel Xeon)."]}